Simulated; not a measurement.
{"film": "amorphous In–Ga–Zn oxide (In:Ga:Zn = 4:1:1)", "defect": "one H in an oxygen vacancy", "series": "Single H atoms in oxygen vacancies in amorphous In–Ga–Zn oxide (In:Ga:Zn = 4:1:1), from site to site", "method": "Plane-wave PAW DFT in our DFT code, at the one k-point (¼, ¼, ¼) and at the film's own fixed lattice. r²SCAN found the structures, with the middle of a smooth cutoff at 330 eV in the searches and then at 540 eV. HSE06, DD-PBE0 and HISS are single points at those structures, at 510 eV. DD-PBE0 has 1/ε∞ = 0.257 of exact exchange, by the film's calculated ε∞, and HISS is a double range-separated hybrid. An even number of electrons was relaxed without spin, and then tested for a lower magnetic state in r²SCAN, but in the hybrids only at saddles with a narrow gap. \"HSE06, relaxed\" is no single point, but has each structure converged again in HSE06. At each charge DFT relaxed starting structures about the site, and for a full shell that stayed there a learned potential proposed more. The lowest form at the site was taken, which needn't be the lowest in the cell. Where hops were searched, it then settled, step by step, into any lower minimum that it reaches with its electrons kept, either over less than 0.2 eV or, if that minimum is no hop away, by a way no higher than its lowest hop. Values are for the settled form unless they say otherwise. Only forms with the H on metal were searched, and a hydroxyl beside trapped electrons may lie lower. Further electrons count as the defect's if a metal within 4.2 Å of the H has a good share of them, so their trap may be a new bond beside it. Some starts at −1 moved metals or an O by 1 to 3 Å to make room for one, and how fast such a form arises is unknown. The learned potential followed up only the first round of those starts, and only where that gave a new or lower form. A hop moves an O or H by over 1.5 Å to another site, or changes what an H is bonded to. It keeps any trapped electrons at every minimum and saddle on its way, and in r²SCAN has a barrier back of at least 0.15 eV. Its barrier is r²SCAN's highest saddle over the start, with no zero-point energy or correction for images. Where it has several, those within 0.1 eV of that one were tested too, and some lower ones, as where its prefactor is large. Its rate adds the waiting time over any of them that lengthens the wait by a quarter or more in some method. An untested one may still be the slowest. A rate is along that one way, and counts no time in any minimum but the start. A hop's end may fall further. A single hop may be undone, so these aren't the activation energies of diffusion. Climbing-image nudged elastic bands (NEBs) ran towards the likeliest neighbouring minima. A saddle was sought at each hump, and any that converged was relaxed down both sides, until saddles, or NEBs with no hump, joined the two ends, or a few rounds had run. The lowest hops found are given, with each sort of end in turn. Rates are from harmonic transition-state theory with quantum modes and no thermal expansion, times Skodje and Truhlar's tunnelling factor for a parabolic barrier. A prefactor is one saddle's rate divided by exp(−barrier/kT), so it includes the zero-point energy, which the barrier leaves out. Every method's rate has r²SCAN's prefactor, in which any other mode within 15 cm⁻¹ of zero counts as 15. The modes are the whole cell's, at the lower cutoff. Structures and charges are r²SCAN's. In, Ga and Zn count as bonded to O within 2.65, 2.35 and 2.5 Å, and to H within 2.45, 2.2 and 2.25. A bond to O is broken or made if it passes that by 0.15 Å on both sides. Coordinates are in Å from the O, the vacant site, the H or the middle of two H.", "film's_making": "The film is modelled by 7 cubic, periodic and stoichiometric cells of 174 atoms, with no surface and no hydrogen of their own. A learned potential cooled each from a melt, at 10 K/ps from 1,900 to 700 K, at no pressure. 1 more of this film's cells was dropped for beginning to crystallise. r²SCAN relaxed the cells to zero pressure, though a cube keeps a shear stress of about 1 GPa, and aged them: it put a vacancy (neutral, and +2) or a proton at each O, or a hydride beside each metal atom, relaxed, undid that and relaxed again, and kept any form that was over 0.04 eV lower with no O–O or metal–metal bond. A wider search can still find lower ones. A sputtered or ALD film isn't made so, and its structure may differ.", "known_errors": "At 34 sites r²SCAN's search was repeated with twice the effort and another seed. Of their 50 lowest barriers, 37 stayed within 0.05 eV. The rest moved by a median of 24%, and three several-fold, mostly as the defect began in another form. At the full cutoff and with opposite finite differences, 12 hops' r²SCAN prefactors moved by 0.08 of a decade (root mean square; 20%), but the harmonic approximation itself wasn't tested. Converged again in cells eight times as large, in r²SCAN at the lower cutoff, 61 barriers moved by 0.10 eV (root mean square; 12% of their mean), and most where the defect rearranges the film widely. Nine more had saddles whose filled level lay over r²SCAN's conduction edge or within 0.3 eV of it, and at least four of those ionised. Even with their electrons kept at the defect, the nine fell by 25% on average (17% in HSE06 at those structures), and two by over 75%. At the same structures, 31 r²SCAN barriers differed in VASP by 0.05 eV (root mean square; 6%). Against the RPA at the same structures, 36 barriers of defects with H were on average 12% lower in r²SCAN, and 7 to 8% in HSE06 and DD-PBE0, while HISS's scattered by 12%. For 24 of bare vacancies, the root mean square difference was 5% in HSE06 and DD-PBE0, 10% in r²SCAN and 14% in HISS.", "lab_check": "We found no measured barrier or rate that is known to be this defect's, so these values are unchecked. Models of films' anneals and transistors' drift that were built on like calculations have missed their tests against measurements.", "cell": {"atoms": "In48 Ga12 Zn12 O102", "side_Å": 13.17, "film's_density_g/cm³": 6.37}, "site": "cell 6, site 170 (In3), an O that was chosen at random, apart from its cell's others", "charges": [{"charge": "+1", "start": {"vacant_O_site_in_the_perfect_film": {"its_metals_(and_how_many_O_each_has)": "In at 2.07 Å (6 O), In at 2.10 Å (6 O), In at 2.23 Å (6 O)", "Bader_charge_e": -1.28, "electron's_potential_energy_over_the_mean_at_O_eV": 0.69}, "hydrogen_is": "H on metal", "hydrogen": [{"nearest_O_Å": 2.608, "its_metals": "In at 1.85 Å (5 O), In at 2.19 Å (5 O)", "Bader_charge_e": -0.46}]}, "search": "36 relaxations at neighbouring places, 20 NEBs and 29 saddles", "ionising": "It can give electrons to the conduction band, as it becomes a hydroxyl. In r²SCAN the lowest such way found has its top 0.98 eV over the start. That is only an upper bound, and has no rate, since the band lies well over its true edge at this k-point. That way is lower than any hop that was found at this charge, so in r²SCAN it would probably ionise first.", "hops": [{"hop": "from H on metal to a hydroxyl", "saddles_on_the_way": 1, "H_moves_Å": [2.12], "film's_change": {"furthest_move": "In by 0.73 Å", "move_over_0.5_Å": "1 In and 2 O", "bonds_broken": "1 In–O and 1 Ga–O", "bonds_made": "2 In–O"}, "saddle": {"its_unstable_mode_moves_most": "H", "hydrogen": [{"nearest_O_Å": 1.525, "its_metals": "In at 1.79 Å (4 O)", "Bader_charge_e": -0.06}], "atoms_within_3.5_Å_of_the_moving_H_xyz": "H 0.00 0.00 0.00; O 0.89 0.82 0.93; In -0.53 -1.63 -0.52; In -0.95 2.19 0.85; Zn 0.23 0.25 2.65; O -1.81 0.78 2.10; O 0.76 -1.94 -2.21; In 2.95 0.76 0.46; O 0.46 -3.04 0.89; Zn 1.00 2.53 -1.79; O -2.46 -2.02 0.76; O 1.06 1.10 -2.98; O -0.44 3.35 -0.72; O -2.97 1.75 -0.33", "imaginary_wavenumber_cm⁻¹": 831}, "end": {"hydrogen_is": "a hydroxyl", "hydrogen": [{"nearest_O_Å": 0.986, "next_O_Å": 3.04, "between_those_O_Å": 3.01, "nearest_O's_metals": "Zn at 1.99 Å (5 O), In at 2.16 Å (5 O), In at 2.61 Å (6 O)", "Bader_charge_e": 0.49}], "trapped_electrons": {"of_the_highest_filled_level": "In with 4 O has 26% (and gains 0.86 e)"}}, "end_over_the_start_eV": {"r²SCAN": 0.33, "HSE06": 0.27, "DD-PBE0": 0.31, "HISS": 0.45, "HSE06, relaxed": 0.25}, "barrier_eV": {"r²SCAN": 1.07, "HSE06": 1.05, "DD-PBE0": 1.06, "HISS": 1.14, "HSE06, relaxed": 1.06}, "barrier's_range_across_methods": {"eV": 0.09, "percent_of_their_mean": 8}, "repeats": [{"method": "Exact exchange with RPA correlation in our DFT code, on r²SCAN's orbitals, with a screening cutoff of 200 eV and at the same k-point and structures. The program warns of so coarse a mesh, but in one InGaZnO₄ cell a 2×2×2 one moved a level and two barriers by under 0.01 eV (about 1% of a barrier).", "barrier_eV": 1.12}], "zero-point_change_eV": -0.02, "rates": {"100 °C": {"prefactor_THz": 22.0, "log10_of_the_rate_per_second": {"r²SCAN": -1.2, "HSE06": -0.9, "DD-PBE0": -1.0, "HISS": -2.0, "HSE06, relaxed": -1.0}, "range_in_decades": 1.2, "H's_rate_over_D's": 2.0}, "250 °C": {"prefactor_THz": 16.0, "log10_of_the_rate_per_second": {"r²SCAN": 2.9, "HSE06": 3.1, "DD-PBE0": 3.0, "HISS": 2.3, "HSE06, relaxed": 3.0}, "range_in_decades": 0.8, "H's_rate_over_D's": 1.6}, "400 °C": {"prefactor_THz": 14.0, "log10_of_the_rate_per_second": {"r²SCAN": 5.1, "HSE06": 5.3, "DD-PBE0": 5.2, "HISS": 4.6, "HSE06, relaxed": 5.2}, "range_in_decades": 0.6, "H's_rate_over_D's": 1.5}}, "notes": ["At the end, in r²SCAN, the highest filled level lies over the conduction edge or within 0.3 eV of it, so in a larger cell the band may take its electrons."]}, {"hop": "from H on metal to a hydroxyl", "saddles_on_the_way": 1, "H_moves_Å": [2.2], "film's_change": {"furthest_move": "Ga by 0.62 Å", "move_over_0.5_Å": "1 Ga", "bonds_broken": "2 In–O and 2 Ga–O", "bonds_made": "2 In–O and 1 Ga–O"}, "saddle": {"its_unstable_mode_moves_most": "H", "hydrogen": [{"nearest_O_Å": 1.51, "its_metals": "In at 1.80 Å (3 O), In at 2.41 Å (6 O)", "Bader_charge_e": -0.04}], "atoms_within_3.5_Å_of_the_moving_H_xyz": "H 0.00 0.00 0.00; O -0.97 -0.77 0.86; In 1.77 -0.07 -0.33; In -1.84 1.15 1.06; O 0.29 -2.49 -1.29; In 0.48 -1.75 2.16; O -0.15 2.02 2.01; In -1.55 -2.47 -0.29; O -2.71 0.75 -0.92; O 2.28 -1.77 0.91; O 2.65 1.62 0.78; O -1.23 2.99 -0.38; In 0.95 3.09 0.66; O 1.11 -0.04 3.17; O 2.62 -0.70 -2.10", "imaginary_wavenumber_cm⁻¹": 981}, "end": {"hydrogen_is": "a hydroxyl", "hydrogen": [{"nearest_O_Å": 0.982, "next_O_Å": 2.53, "between_those_O_Å": 2.95, "nearest_O's_metals": "In at 2.22 Å (6 O), In at 2.23 Å (6 O), In at 2.28 Å (6 O)", "Bader_charge_e": 0.51}], "trapped_electrons": {"of_the_highest_filled_level": "In with 3 O has 25% (and gains 0.84 e), In with 5 O has 7% (and gains 0.18 e)", "closest_of_those_metals": "In–In at 3.05 Å, against 3.26 in the perfect film"}}, "end_over_the_start_eV": {"r²SCAN": 0.52, "HSE06": 0.5, "DD-PBE0": 0.52, "HISS": 0.68, "HSE06, relaxed": 0.51}, "barrier_eV": {"r²SCAN": 1.32, "HSE06": 1.39, "DD-PBE0": 1.4, "HISS": 1.55, "HSE06, relaxed": 1.42}, "barrier's_range_across_methods": {"eV": 0.23, "percent_of_their_mean": 16}, "zero-point_change_eV": -0.05, "rates": {"100 °C": {"prefactor_THz": 130.0, "log10_of_the_rate_per_second": {"r²SCAN": -3.7, "HSE06": -4.6, "DD-PBE0": -4.9, "HISS": -6.8, "HSE06, relaxed": -5.0}, "range_in_decades": 3.1, "H's_rate_over_D's": 2.2}, "250 °C": {"prefactor_THz": 78.0, "log10_of_the_rate_per_second": {"r²SCAN": 1.2, "HSE06": 0.5, "DD-PBE0": 0.4, "HISS": -1.0, "HSE06, relaxed": 0.2}, "range_in_decades": 2.2, "H's_rate_over_D's": 1.7}, "400 °C": {"prefactor_THz": 65.0, "log10_of_the_rate_per_second": {"r²SCAN": 4.0, "HSE06": 3.4, "DD-PBE0": 3.3, "HISS": 2.2, "HSE06, relaxed": 3.2}, "range_in_decades": 1.7, "H's_rate_over_D's": 1.5}}}]}], "note_on_the_runs": "A run of rough relaxations has up to four, with the time of all and the steps of the longest.", "run_times": ["rough r²SCAN relaxations of a search, in our DFT code, 9 runs (174 atoms): 347 to 529 s each on 8 vCPUs (AMD EPYC).", "rough r²SCAN bands, with their saddles and descents, in our DFT code, 20 runs (174 atoms): 127 to 2,394 s each on 8 vCPUs (AMD EPYC).", "r²SCAN saddle search and single point, in our DFT code, 3 runs (174 atoms): 332 to 387 s each on 8 vCPUs (AMD EPYC).", "single points in HSE06, DD-PBE0, HISS, with the search for lower states, in our DFT code, 4 runs (174 atoms): 55 to 119 s each on one H200.", "HSE06 saddle search and single point, in our DFT code, 2 runs (174 atoms): 40 to 42 s each on one H200.", "r²SCAN relaxation and single point, in our DFT code, 2 runs (174 atoms): 333 to 350 s each on 8 vCPUs (AMD EPYC).", "HSE06 relaxation and single point, in our DFT code, 2 runs (174 atoms): 29 to 33 s each on one H200.", "the whole cell's rough r²SCAN force constants, by finite differences, in our DFT code, 3 runs (174 atoms): 199 to 223 s each on one H200.", "single point with r²SCAN, then the RPA, in our DFT code, 2 runs (174 atoms): 104 to 113 s each on one H200."]}